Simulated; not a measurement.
{"series": "P in elemental metals, at vacancies", "what_changes": "the host", "about": "These values are gathered from the members' own records, and the series may have further members that aren't given here. A pair of members is compared in the methods that have both. The methods disagree on it if two put it in opposite orders, each by more than any stated margin, and it's otherwise too close to tell if one is within that margin. Signs are counted likewise. A percentage is null where the mean size is within the margin. Agreement between methods doesn't show that they're right.", "quantities": [{"quantity": "the static solution energy from the guest's element, with the removed atom going to its own pure element, in eV", "methods_and_checks": [{"for": ["Al", "Ti", "Cu", "Mo", "Ru", "Rh", "Pd", "Ta", "β-Ta", "W", "β-W", "Ir", "Pt"], "about": "The guest's element is taken as P₂ gas, which is not its standard state. Calculated in VASP, in an ideal crystal, at r²SCAN's structures, which began from learned potentials' searches. The other methods are single points. We found no sound measurement for this sort of guest and host, so these values are unchecked."}, {"for": ["Co", "fcc Co", "Ni"], "about": "The guest's element is taken as P₂ gas, which is not its standard state. Calculated in VASP, in an ideal crystal, at RPBE's structures, which began from learned potentials' searches. The other methods are single points. We found no sound measurement for this sort of guest and host, so these values are unchecked."}], "members": [{"member": "Al", "note": "Its own record lists a doubt.", "r²SCAN": -0.26, "r²SCAN+rVV10": -0.46, "PBEsol": -0.72, "RPBE": -0.05}, {"member": "Ti", "r²SCAN": -2.77, "r²SCAN+rVV10": -2.99, "PBEsol": -3.14, "RPBE": -2.22}, {"member": "Co", "RPBE": -1.17, "r²SCAN": -1.46, "PBEsol": -2.22}, {"member": "fcc Co", "RPBE": -1.1, "PBEsol": -2.34}, {"member": "Ni", "RPBE": -1.5, "r²SCAN": -1.66, "PBEsol": -2.51}, {"member": "Cu", "r²SCAN": -0.9, "r²SCAN+rVV10": -1.09, "PBEsol": -1.17, "RPBE": -0.41}, {"member": "Mo", "r²SCAN": -0.9, "r²SCAN+rVV10": -1.11, "PBEsol": -1.47, "RPBE": -0.6}, {"member": "Ru", "note": "Its own record lists a doubt.", "r²SCAN": -0.61, "r²SCAN+rVV10": -0.81, "PBEsol": -1.0, "RPBE": -0.3}, {"member": "Rh", "note": "Its own record lists a doubt.", "r²SCAN": -1.28, "r²SCAN+rVV10": -1.47, "PBEsol": -1.53, "RPBE": -0.86}, {"member": "Pd", "note": "Its own record lists a doubt.", "r²SCAN": -1.96, "r²SCAN+rVV10": -2.13, "PBEsol": -2.3, "RPBE": -1.55}, {"member": "Ta", "r²SCAN": -1.55, "r²SCAN+rVV10": -1.75, "PBEsol": -1.65, "RPBE": -1.0}, {"member": "β-Ta", "note": "Ta has 5 kinds of site, and its lowest vacancy found is on the Wyckoff site 8i with or without the guest.", "r²SCAN": -2.35, "r²SCAN+rVV10": -2.57, "PBEsol": -2.7, "RPBE": -1.8}, {"member": "W", "r²SCAN": 0.48, "r²SCAN+rVV10": 0.27, "PBEsol": -0.15, "RPBE": 0.66}, {"member": "β-W", "note": "W has 2 kinds of site, and its lowest vacancy found is on the Wyckoff site 6c with or without the guest.", "r²SCAN": 0.08, "r²SCAN+rVV10": -0.1, "PBEsol": -0.45, "RPBE": 0.28}, {"member": "Ir", "note": "Its own record lists a doubt.", "r²SCAN": 0.31, "r²SCAN+rVV10": 0.15, "PBEsol": -0.1, "RPBE": 0.47}, {"member": "Pt", "note": "Its own record lists a doubt.", "r²SCAN": -0.95, "PBEsol": -1.18, "RPBE": -0.7}]}, {"quantity": "the static binding energy of an interstitial guest to the vacancy, positive where they attract, in eV", "methods_and_checks": [{"for": ["Al", "Ti", "Cu", "Mo", "Ru", "Rh", "Pd", "Ta", "β-Ta", "W", "β-W", "Ir", "Pt"], "about": "Calculated in VASP, in an ideal crystal, at r²SCAN's structures, which began from learned potentials' searches. The other methods are single points. We found no sound measurement for this sort of guest and host, so these values are unchecked."}, {"for": ["Co", "fcc Co", "Ni"], "about": "Calculated in VASP, in an ideal crystal, at RPBE's structures, which began from learned potentials' searches. The other methods are single points. We found no sound measurement for this sort of guest and host, so these values are unchecked."}], "members": [{"member": "Al", "note": "Its own record lists a doubt.", "r²SCAN": 2.73, "r²SCAN+rVV10": 2.81, "PBEsol": 2.5, "RPBE": 2.22}, {"member": "Ti", "r²SCAN": 2.98, "r²SCAN+rVV10": 3.15, "PBEsol": 3.22, "RPBE": 2.65}, {"member": "Co", "RPBE": 4.12, "r²SCAN": 4.55, "PBEsol": 5.19}, {"member": "fcc Co", "RPBE": 3.48, "r²SCAN": 4.54, "PBEsol": 4.47}, {"member": "Ni", "RPBE": 3.27, "r²SCAN": 4.02, "PBEsol": 4.2}, {"member": "Cu", "r²SCAN": 3.48, "r²SCAN+rVV10": 3.75, "PBEsol": 3.67, "RPBE": 2.82}, {"member": "Mo", "r²SCAN": 6.92, "r²SCAN+rVV10": 7.19, "PBEsol": 7.09, "RPBE": 6.37}, {"member": "Ru", "note": "Its own record lists a doubt.", "r²SCAN": 5.82, "r²SCAN+rVV10": 6.12, "PBEsol": 6.39, "RPBE": 5.38}, {"member": "Rh", "note": "Its own record lists a doubt.", "r²SCAN": 2.86, "r²SCAN+rVV10": 3.2, "PBEsol": 3.52, "RPBE": 2.44}, {"member": "Pd", "note": "Its own record lists a doubt.", "r²SCAN": 0.92, "r²SCAN+rVV10": 1.15, "PBEsol": 1.54, "RPBE": 0.7}, {"member": "Ta", "r²SCAN": 3.77, "r²SCAN+rVV10": 3.95, "PBEsol": 4.21, "RPBE": 3.53}, {"member": "β-Ta", "note": "Ta has 5 kinds of site, and its lowest vacancy found is on the Wyckoff site 8i with or without the guest.", "r²SCAN": 4.07, "r²SCAN+rVV10": 4.23, "PBEsol": 4.18, "RPBE": 3.74}, {"member": "W", "r²SCAN": 7.93, "r²SCAN+rVV10": 8.21, "PBEsol": 7.98, "RPBE": 7.35}, {"member": "β-W", "note": "W has 2 kinds of site, and its lowest vacancy found is on the Wyckoff site 6c with or without the guest.", "r²SCAN": 6.71, "r²SCAN+rVV10": 6.91, "PBEsol": 6.84, "RPBE": 6.28}, {"member": "Ir", "note": "Its own record lists a doubt.", "r²SCAN": 3.65, "r²SCAN+rVV10": 3.92, "PBEsol": 4.28, "RPBE": 3.34}, {"member": "Pt", "note": "Its own record lists a doubt.", "r²SCAN+rVV10": 1.31, "PBEsol": 1.74, "RPBE": 1.0}]}]}